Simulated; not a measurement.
{"property": "segregation of a dopant, solute or vacancy to a planar fault", "host": "Cu", "host_structure": "fcc", "fault": "intrinsic stacking fault on (1 1 1)", "guest": "a vacancy of Cu", "series": ["Guests on sites of Cu at the intrinsic stacking fault on (1 1 1) in fcc Cu"], "definition": "A segregation energy is that of the cell with the guest at a site, less that with it at the reference, 11.4 Å from the fault's middle. A negative one means that the fault binds the guest.", "method": "r²SCAN, with plane waves and PAW, in a fixed periodic cell of 132 sites, in which the faults lie 23 Å apart and the guest 8.8 Å from its images. The learned potential PET-MAD, which knows no charge, relaxed 15 starts, with the guest or its neighbours pushed off each site. r²SCAN relaxed every atom, from each ideal site, keeping each start's symmetry. The plane waves faded out smoothly about a cutoff of 450 eV, with Gaussian smearing of 0.2 eV, and energies are taken to zero width. It was relaxed on 4×4×1 k-points, and its energy is on 7×7×2. The DFT code's search for lower electronic states ran on each final structure, on the coarser mesh, and included magnetic ones. PBEsol and RPBE repeated the main sites as single points on r²SCAN's structures, at 360 and 360 eV. The structures were scaled by 0.997 for PBEsol and 1.027 for RPBE, which brings the pure host to that functional's own volume. There is no spin–orbit coupling, and no vibration or temperature. Neighbours are listed out to 3.08 Å, or to 1.22 times the nearest one's distance if that is more.", "known_errors": "These segregation energies haven't been checked against measurements. Wider or longer cells, or denser k-meshes, moved the energies of ten substitutional solutes in nonmagnetic elemental metals by 0.005 eV (5%) on average, and at most by 0.02. Larger cells weren't tried in compounds. A search with three times the starts and no symmetry changed one of 13 cases drawn at random, none of them an interstitial, by over 0.01 eV. That was Ni in TiN, by 0.06, which can leave its site in several directions. A metal's expansion is an estimate, corrected by the finer mesh's stress and a guessed stiffness, and can differ by 0.05 Å from its relaxed structure's.", "segregation_energy_on_the_site_nearest_the_fault's_middle_eV": {"r2SCAN": -0.01, "PBEsol": -0.004, "RPBE": -0.009}, "agreement": "Every method is within 0.01 of zero.", "sites": [{"height_ang": -1.04, "segregation_energy_eV": {"r2SCAN": -0.01, "PBEsol": -0.004, "RPBE": -0.009}, "r2SCAN": {"without_the_guest": {"stacking": "hexagonal", "neighbours_ang": "9 Cu at 2.529, 3 Cu at 2.535", "bader_charge_e": 0.0}, "neighbours_ang": "3 Cu at 2.496, 9 Cu at 2.505", "segregation_on_the_coarser_mesh_eV": 0.008}}, {"height_ang": -3.1, "segregation_energy_eV": {"r2SCAN": 0.002, "PBEsol": 0.005, "RPBE": 0.002}, "r2SCAN": {"without_the_guest": {"stacking": "cubic", "neighbours_ang": "12 Cu at 2.528", "bader_charge_e": 0.0}, "neighbours_ang": "3 Cu at 2.494, 9 Cu at 2.503", "segregation_on_the_coarser_mesh_eV": -0.003}}, {"height_ang": -5.17, "segregation_energy_eV": {"r2SCAN": 0.001}, "r2SCAN": {"without_the_guest": {"stacking": "cubic", "neighbours_ang": "12 Cu at 2.528", "bader_charge_e": 0.0}, "neighbours_ang": "6 Cu at 2.495, 6 Cu at 2.504", "segregation_on_the_coarser_mesh_eV": -0.001}}, {"height_ang": -9.3, "segregation_energy_eV": {"r2SCAN": -0.002}, "r2SCAN": {"without_the_guest": {"stacking": "cubic", "neighbours_ang": "12 Cu at 2.528", "bader_charge_e": 0.0}, "neighbours_ang": "6 Cu at 2.495, 6 Cu at 2.504", "segregation_on_the_coarser_mesh_eV": 0.0}}, {"height_ang": 11.36, "role": "the reference", "stands_at_eV": 0.0, "r2SCAN": {"without_the_guest": {"stacking": "cubic", "neighbours_ang": "12 Cu at 2.528", "bader_charge_e": 0.0}, "neighbours_ang": "6 Cu at 2.495, 6 Cu at 2.504"}}], "relaxation_volume_at_the_reference_from_the_cell's_pressure_r2SCAN_ang3": -3.7, "clean_fault_r2SCAN": {"energy_mJ_per_m2": 50.4, "expansion_along_the_normal_ang": 0.01, "volume_for_each_site_ang3": 11.43}, "perfect_crystal_r2SCAN": {"space_group": "Fm-3m (225)", "unstrained_cell_to_which_the_indices_refer": {"a_ang": 3.576, "b_ang": 3.576, "c_ang": 3.576, "alpha": 90.0, "beta": 90.0, "gamma": 90.0}, "bulk_modulus_at_fixed_shape_and_sites_GPa": 162}, "structures_r2SCAN": {"about": "The atoms are those nearest the guest, in Å from it, with z along the fault's normal.", "cell_ang": [[7.585, -4.379, 0.0], [0.0, 8.759, 0.0], [0.0, 0.0, 22.719]], "at_a_height_of_-1.04_ang": ["Cu 1.249 0.721 -2.037", "Cu 0.000 -1.443 -2.037", "Cu -1.249 0.721 -2.037", "Cu 1.252 0.723 2.046", "Cu 1.252 2.170 0.000", "Cu 2.505 -0.001 0.000", "Cu -1.253 -2.169 0.000", "Cu 0.000 -1.446 2.046", "Cu 1.253 -2.169 0.000", "Cu -2.505 -0.001 0.000", "Cu -1.252 0.723 2.046", "Cu -1.252 2.170 0.000", "Cu -2.525 -1.458 -2.058", "Cu 2.525 -1.458 -2.058", "Cu 0.000 2.916 -2.058", "Cu -2.523 -1.457 2.065", "Cu 2.523 -1.457 2.065", "Cu 0.000 2.914 2.065", "Cu 0.000 0.000 4.121", "Cu -1.264 -0.730 -4.112", "Cu 0.000 1.460 -4.112", "Cu 1.264 -0.730 -4.112", "Cu 2.520 2.915 -2.062", "Cu 3.785 0.725 -2.062", "Cu -1.264 -3.640 -2.062", "Cu 1.264 -3.640 -2.062", "Cu -3.785 0.725 -2.062", "Cu -2.520 2.915 -2.062", "Cu 2.522 2.915 2.066", "Cu 3.786 0.726 2.066"], "at_the_reference": ["Cu 1.249 0.721 -2.035", "Cu -1.249 -0.721 2.035", "Cu 1.249 -0.721 2.035", "Cu 0.000 -1.442 -2.035", "Cu 0.000 1.442 2.035", "Cu -1.249 0.721 -2.035", "Cu 1.252 2.169 0.000", "Cu 2.504 0.000 0.000", "Cu -1.252 -2.169 0.000", "Cu 1.252 -2.169 0.000", "Cu -2.504 0.000 0.000", "Cu -1.252 2.169 0.000", "Cu 2.525 1.458 2.053", "Cu -2.525 -1.458 -2.053", "Cu 0.000 -2.916 2.053", "Cu 2.525 -1.458 -2.053", "Cu -2.525 1.458 2.053", "Cu 0.000 2.916 -2.053", "Cu 1.264 0.730 4.109", "Cu -1.264 -0.730 -4.109", "Cu 0.000 -1.460 4.109", "Cu 1.264 -0.730 -4.109", "Cu -1.264 0.730 4.109", "Cu 0.000 1.460 -4.109", "Cu -3.785 -0.725 2.058", "Cu 2.520 2.915 -2.058", "Cu -2.520 -2.915 2.058", "Cu 3.785 0.725 -2.058", "Cu -1.264 -3.640 -2.058", "Cu 2.520 -2.915 2.058"]}, "run_times": ["r²SCAN relaxation of the perfect crystal, in the DFT code (1 atoms): 12 s on 8 vCPUs (AMD EPYC).", "r²SCAN relaxation of a fault, with single points of it and of the perfect crystal, in the DFT code (11 atoms): 221 s on 16 vCPUs (AMD EPYC).", "a search of a guest's sites and forms on the learned potential PET-MAD (132 atoms): 37 s on 16 vCPUs (Intel Xeon).", "r²SCAN runs of the wide cell without a guest, in the DFT code, 2 runs (132 atoms): 52 to 160 s each on 16 vCPUs (AMD EPYC).", "r²SCAN relaxation and single point of a guest at one site, in the DFT code, 5 runs (131 atoms): 866 to 1,037 s each on 16 vCPUs (AMD EPYC).", "PBEsol search for the perfect crystal's volume, in the DFT code (1 atoms): 4 s on 8 vCPUs (AMD EPYC).", "PBEsol single points on r²SCAN's structures, in the DFT code, 3 runs (131 atoms): 381 to 565 s each on 16 vCPUs (AMD EPYC).", "RPBE search for the perfect crystal's volume, in the DFT code (1 atoms): 6 s on 8 vCPUs (AMD EPYC).", "RPBE single points on r²SCAN's structures, in the DFT code, 3 runs (131 atoms): 272 to 685 s each on 16 vCPUs (AMD EPYC)."]}